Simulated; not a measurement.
{"series": "The size of Bi on a site of Si in crystals with a gap, at the charge +1", "what_changes": "the host", "about": "These values are gathered from the members' own records, and the series may have further members that aren't given here. A pair of members is compared in the methods that have both. The methods disagree on it if two put it in opposite orders, each by more than any stated margin, and it's otherwise too close to tell if one is within that margin. Signs are counted likewise. A percentage is null where the mean size is within the margin. Agreement between methods doesn't show that they're right.", "quantities": [{"quantity": "the relaxation volume with the Fermi level tied to the conduction band's edge, in Å³", "methods_and_checks": ["Plane-wave PAW DFT, from supercells' stresses, with each method on its own lattice. Against measurements, and as a share of their mean size, HSE06 missed the volumes of 12 dopants in Si, Ge, GaAs and diamond by 20% on average, the pressure shifts of 16 levels in Si, Ge, GaAs and InP by 19%, and the traceless dipoles of 6 defects in Si and diamond by 26%, with every clear sign right. Most of those levels' shifts are largely the band's own. No other host was checked, and so no oxide or nitride."], "members": [{"member": "orthorhombic Si2N2O", "HSE06": 18.7, "DD-r²SCAN": 19.1, "r²SCAN": 19.7}, {"member": "silicon", "HSE06": 12.5, "DD-r²SCAN": 12.8, "r²SCAN": 13.0}, {"member": "α-quartz", "note": "This volume may depend on the supercell."}, {"member": "β-Si3N4", "HSE06": 15.5, "DD-r²SCAN": 15.4, "r²SCAN": 16.1}]}]}